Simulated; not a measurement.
{"title": "Ordered monolayers of R–PO(OH)₂ (R = 11-aminoundecyl) on bare rutile SnO₂(110)", "method": "Plane-wave PAW DFT in VASP 6.6.1, at 0 K with no vibrations. rev-vdW-DF2 relaxed the structures, and r²SCAN+rVV10, optB88-vdW and BEEF-vdW are single points on those. The three vdW-DFs use VASP's recommended PAW datasets at 500 eV, and r²SCAN+rVV10 harder ones at 600 eV. The single points have real-space projectors, a dipole correction and on a metal a finer mesh of k-points than the relaxations. Smearing is Gaussian, of 0.15 eV on a metal and otherwise 0.03, and energies are extrapolated to none. At each density, rigid molecules with extended chains were packed from random starts, the learned potential PET-MAD-S with D3 relaxed and varied the best of those, and DFT relaxed the lowest few. The free molecule is the lowest of up to four conformers, with its chain extended. A second search on the potential began from the lowest arrangements of the heads and their protons that it had found with ethyl tails.", "known_errors": "This kind of calculation missed our marks against measured monolayers, each of which was compared at its measured density, or else at the one with the lowest energy per molecule. For 33 layers the change of work function was off by 0.5 to 0.6 eV (69 to 87%, by the functional), mostly too negative, which is about as poor as guessing one value. Only 8 of those were measured from a clean face, and there rev-vdW-DF2 was off by 0.4 eV (56%). The tilts of 22 were off by 23° (109%), mostly too large. The thicknesses of 13 were off by 18%, and the densities of 18 by 19%, both mostly too small. The energies are unchecked. A second, harder search of 55 random layers found a packing over 0.1 eV lower for 3 of them, by up to 0.3 eV (16%). It moved their changes of work function, which depend strongly on the packing, by about 0.14 eV (12%) on average, and by up to 1.6 eV. Finer k-points moved 16 layers' energies by at most 0.02 eV (0.3% on average). The layer is a perfect crystal with at most three molecules in its cell, on a flat face. So small a cell can space the heads unevenly, which overstates a layer's crowding. A real layer has disordered chains, domains and pinholes, and may rebuild the face, as thiolates do on Cu, Ag and Au by binding adatoms. The search started from the stated form of the head, with acidic protons free to move, so another form may be lower. No barrier to forming the layer, or to its falling apart, was calculated. The energies leave out the entropy that a gas loses on binding, and any solvent, so they don't by themselves say which density forms. ", "face": {"name": "bare rutile SnO₂(110)", "made": "The slab was cut from the bulk crystal, with 4 trilayers, of which the lowest 2 are held. Its back is bare and relaxed. It keeps the lattice constants of r²SCAN+rVV10, and was relaxed again in each layer's own cell.", "caveat": "Binding on this face changes with the number of layers. On the bare slab, split water is bound about 0.1 eV (6%) more weakly than with five or six."}, "molecule": {"formula": "C₁₁H₂₆NO₃P", "smiles": "OP(=O)(O)CCCCCCCCCCCN", "R": "11-aminoundecyl"}, "equation": "R–PO(OH)₂ → RPO₃H* + H*", "notation": "* marks what is on the face, and a negative energy is downhill from the clean face and the gas. The H* is on one of the face's anions. A tilt is from the face's normal, and the thickness runs from the clean face's highest atom to each molecule's highest, both other than H, and is averaged over the cell's molecules. The change of work function is that of the vacuum level over the face, against that under the slab. It leaves out band bending.", "layers": [{"molecules_per_nm²": 4.66, "area_per_molecule_Å²": 21.5, "molecules_in_the_cell": 2, "k_points": "3×3", "energy_of_the_equation_per_molecule_eV": {"rev-vdW-DF2": -3.52, "r²SCAN+rVV10": -3.85, "optB88-vdW": -4.05, "BEEF-vdW": -2.8}, "energy_per_area_in_rev-vdW-DF2_eV_per_nm²": -16.4, "change_of_work_function_eV": {"r²SCAN+rVV10": -1.75}, "tilt_of_each_tail_degrees": [35, 37], "thickness_Å": 14.9, "gauche_bonds_within_the_cell's_tails": 0, "each_molecule's_bonds_to_the_face_Å": ["O–Sn 2.05, O–Sn 2.12", "none"], "packings_relaxed_with_the_potential": 476, "DFT's_other_packings_above_it_eV_per_molecule": [0.01, 0.05], "doubts": ["Some of these results are doubtful; see the notes after them."], "notes_on_the_results": {"doubts": ["Not every molecule has a bond to the face, going by distances.", "A proton has passed between the cell's heads, which hold 0 and 2 acidic H, so the equation gives only their average form."]}}, {"molecules_per_nm²": 3.11, "area_per_molecule_Å²": 32.2, "molecules_in_the_cell": 2, "k_points": "2×3", "energy_of_the_equation_per_molecule_eV": {"rev-vdW-DF2": -4.19, "r²SCAN+rVV10": -4.65, "optB88-vdW": -4.72, "BEEF-vdW": -3.46}, "energy_per_area_in_rev-vdW-DF2_eV_per_nm²": -13.0, "change_of_work_function_eV": {"r²SCAN+rVV10": -1.4}, "tilt_of_each_tail_degrees": [53, 61], "thickness_Å": 10.0, "gauche_bonds_within_the_cell's_tails": 0, "each_molecule's_bonds_to_the_face_Å": ["O–Sn 2.10, O–Sn 2.12", "O–Sn 2.06"], "packings_relaxed_with_the_potential": 479, "DFT's_other_packings_above_it_eV_per_molecule": [0.01, 0.06], "doubts": ["Some of these results are doubtful; see the notes after them."], "notes_on_the_results": {"doubts": ["A proton has passed between the cell's heads, which hold 0 and 2 acidic H, so the equation gives only their average form."]}}, {"molecules_per_nm²": 2.33, "area_per_molecule_Å²": 42.9, "molecules_in_the_cell": 1, "k_points": "3×3", "energy_of_the_equation_per_molecule_eV": {"rev-vdW-DF2": -4.53, "r²SCAN+rVV10": -5.11, "optB88-vdW": -5.02, "BEEF-vdW": -3.84}, "energy_per_area_in_rev-vdW-DF2_eV_per_nm²": -10.6, "change_of_work_function_eV": {"r²SCAN+rVV10": -1.11}, "tilt_of_each_tail_degrees": [65], "thickness_Å": 8.2, "gauche_bonds_within_the_cell's_tails": 0, "each_molecule's_bonds_to_the_face_Å": ["O–Sn 2.06, O–Sn 2.08"], "packings_relaxed_with_the_potential": 240, "DFT's_other_packings_above_it_eV_per_molecule": [0.04, 0.09], "doubts": ["Some of these results are doubtful; see the notes after them."], "notes_on_the_results": {"doubts": ["Protons moved as it relaxed. In each cell the molecules have given 2 to the face, where by the equation they give 1. The values are of the relaxed structure.", "The layer closes the slab's gap, so electrons pass between the molecules and the slab. These functionals' gaps are too small, so the change of work function may be far off: for a thiol on SnO₂ that transfer made about 1 eV (40%) of it."]}}], "between_the_densities": {"molecules_per_nm²_with_the_lowest_energy_per_molecule": {"rev-vdW-DF2": 2.33, "r²SCAN+rVV10": 2.33, "optB88-vdW": 2.33, "BEEF-vdW": 2.33}, "one_density_is_within_0.05_eV_of_the_lowest_in_every_method": true, "energy_of_each_added_molecule_eV": {"from 2.33 to 3.11 per nm²": {"rev-vdW-DF2": -3.2, "r²SCAN+rVV10": -3.3, "optB88-vdW": -3.8, "BEEF-vdW": -2.3}, "from 3.11 to 4.66 per nm²": {"rev-vdW-DF2": -2.2, "r²SCAN+rVV10": -2.2, "optB88-vdW": -2.7, "BEEF-vdW": -1.5}}, "note": "An added molecule's energy is a small difference between two layers, which magnifies their errors several times."}, "structure_of_one_layer": {"molecules_per_nm²": 3.11, "cell_Å": [[-9.087, 1.833, 0.0], [1.224, -7.332, 0.0], [0.0, 0.0, 48.0]], "atoms_Å": ["O -4.55 0.92 1.00 held", "Sn -2.62 -1.83 2.57 held", "Sn -2.01 -5.50 2.16 held", "O -2.03 0.10 2.29 held", "O -3.22 -3.77 2.29 held", "O -4.55 0.92 3.62 held", "O -2.62 -1.83 4.56 held", "Sn -4.55 0.92 5.63 held", "Sn -3.93 -2.75 5.90 held", "O -2.76 -4.42 5.74 held", "O -1.26 -6.58 5.75 held", "O -2.62 -1.83 7.17 held", "O -4.53 0.91 7.77", "Sn -2.61 -1.84 9.24", "Sn -2.00 -5.50 9.11", "O -2.05 0.15 9.19", "O -3.19 -3.82 9.20", "O -4.56 0.92 10.44", "O 0.06 -0.06 11.30", "Sn -4.51 0.90 12.52", "Sn -3.92 -2.75 12.55", "O -2.74 -4.43 12.48", "O -1.24 -6.62 12.44", "O -2.68 -1.81 13.95", "O -0.70 -4.58 1.00 held", "Sn -0.00 -0.00 2.57 held", "Sn 0.61 -3.67 2.16 held", "O -7.27 -3.56 2.29 held", "O -0.60 -1.94 2.29 held", "O -0.70 -4.58 3.62 held", "O -0.00 0.00 4.56 held", "Sn -0.70 -4.58 5.63 held", "Sn -1.31 -0.92 5.90 held", "O -0.14 -2.59 5.74 held", "O -7.72 -2.91 5.75 held", "O -0.00 -0.00 7.17 held", "O -0.70 -4.58 7.78", "Sn 0.01 -0.01 9.25", "Sn 0.61 -3.67 9.11", "O -7.30 -3.52 9.19", "O -0.56 -1.99 9.17", "O -0.69 -4.58 10.46", "O -5.27 -3.70 11.31", "Sn -0.67 -4.63 12.55", "Sn -1.27 -0.93 12.65", "O -0.13 -2.64 12.65", "O -7.71 -2.94 12.56", "O -0.02 0.00 13.97", "O -7.17 -0.92 1.00 held", "Sn -5.24 -3.67 2.57 held", "Sn -5.86 -0.00 2.16 held", "O -4.65 -1.73 2.29 held", "O -5.84 -5.60 2.29 held", "O -7.17 -0.92 3.62 held", "O -5.24 -3.67 4.56 held", "Sn -7.17 -0.92 5.63 held", "Sn -6.56 -4.58 5.90 held", "O -6.61 1.08 5.74 held", "O -5.10 -1.08 5.75 held", "O -5.24 -3.67 7.17 held", "O -7.16 -0.93 7.78", "Sn -5.24 -3.68 9.25", "Sn -5.85 -0.01 9.10", "O -4.67 -1.69 9.22", "O -5.80 -5.65 9.17", "O -7.17 -0.90 10.46", "O -2.58 -1.84 11.30", "Sn -7.15 -0.94 12.54", "Sn -6.55 -4.62 12.68", "O -6.57 1.05 12.69", "O -5.09 -1.07 12.53", "O -5.21 -3.62 13.96", "O -0.90 -4.82 14.63", "P -2.25 -5.11 15.37", "O -3.11 -3.86 15.52", "O -3.07 -6.25 14.62", "C -1.88 -5.82 16.99", "C -1.38 -7.27 17.01", "C -1.13 -7.75 18.44", "C -0.81 -9.24 18.55", "C -0.45 -9.65 19.98", "C -0.18 -11.15 20.15", "C 0.23 -11.55 21.57", "C 0.55 -13.04 21.70", "C 0.97 -13.47 23.11", "C 1.42 -14.93 23.17", "C 1.93 -15.36 24.54", "N 2.63 -16.66 24.44", "H -2.55 -2.46 14.71", "H -1.15 -5.14 17.47", "H -2.81 -5.72 17.56", "H -0.45 -7.36 16.42", "H -2.13 -7.92 16.53", "H -2.03 -7.52 19.06", "H -0.31 -7.16 18.89", "H -1.67 -9.83 18.19", "H 0.03 -9.48 17.87", "H -1.27 -9.35 20.67", "H 0.44 -9.09 20.31", "H 0.62 -11.46 19.45", "H -1.08 -11.73 19.85", "H 1.12 -10.96 21.86", "H -0.57 -11.28 22.28", "H 1.35 -13.30 20.99", "H -0.33 -13.64 21.38", "H 1.80 -12.82 23.44", "H 0.14 -13.29 23.81", "H 2.23 -15.09 22.43", "H 0.59 -15.59 22.86", "H 1.09 -15.36 25.26", "H 2.66 -14.62 24.90", "H 2.00 -17.36 24.03", "H 2.88 -17.00 25.37", "O -6.04 0.33 16.39", "P -7.35 -0.42 15.93", "O -8.56 0.54 15.93", "O -7.08 -1.12 14.59", "C -7.65 -1.69 17.15", "C -6.43 -2.58 17.43", "C -6.81 -3.77 18.30", "C -5.62 -4.63 18.71", "C -6.05 -5.84 19.54", "C -4.89 -6.75 19.94", "C -5.33 -7.92 20.82", "C -4.18 -8.84 21.22", "C -4.62 -10.02 22.09", "C -3.47 -10.95 22.47", "C -3.94 -12.16 23.28", "N -2.83 -13.06 23.59", "H -4.61 -3.94 14.72", "H -8.02 -1.21 18.08", "H -8.49 -2.29 16.74", "H -5.65 -1.98 17.92", "H -6.01 -2.93 16.47", "H -7.54 -4.40 17.75", "H -7.34 -3.41 19.21", "H -5.09 -4.97 17.80", "H -4.90 -4.02 19.28", "H -6.79 -6.42 18.96", "H -6.58 -5.49 20.45", "H -4.12 -6.15 20.47", "H -4.40 -7.14 19.03", "H -5.83 -7.54 21.73", "H -6.10 -8.52 20.29", "H -3.40 -8.26 21.76", "H -3.68 -9.23 20.31", "H -5.11 -9.62 23.01", "H -5.40 -10.59 21.55", "H -2.71 -10.40 23.05", "H -2.97 -11.31 21.55", "H -4.76 -12.66 22.72", "H -4.38 -11.81 24.23", "H -2.41 -13.41 22.72", "H -3.18 -13.88 24.09", "H -5.39 0.54 15.65", "H 0.31 -0.65 15.00"]}, "run_times": ["rev-vdW-DF2 relaxation of a molecule in VASP, with the learned potential PET-MAD-S choosing the steps, 4 runs (42 atoms): 250 to 518 s each on 32 vCPUs (AMD EPYC, Intel Xeon).", "single points of a molecule in VASP, in rev-vdW-DF2, optB88-vdW, BEEF-vdW (42 atoms): 497 s on 32 vCPUs (AMD EPYC).", "single points of a molecule in VASP, in r²SCAN+rVV10 (42 atoms): 528 s on 32 vCPUs (Intel Xeon).", "search over packings with the learned potential PET-MAD-S and D3, 20 runs (74 to 156 atoms): 1,035 to 1,959 s each on 32 vCPUs (AMD EPYC, Intel Xeon).", "rev-vdW-DF2 relaxation in VASP, with the learned potential PET-MAD-S choosing the steps, 12 runs (72 to 156 atoms): 750 to 9,515 s each on 32 vCPUs (AMD EPYC, Intel Xeon).", "rev-vdW-DF2 relaxation in VASP, with the learned potential PET-MAD-S choosing the steps, 4 runs (48 atoms): 742 to 896 s each on 16 vCPUs (AMD EPYC, Intel Xeon).", "single points in VASP, in rev-vdW-DF2, optB88-vdW, BEEF-vdW, 4 runs (72 to 156 atoms): 1,001 to 1,672 s each on 32 vCPUs (AMD EPYC, Intel Xeon).", "single points in VASP, in r²SCAN+rVV10, 6 runs (48 to 156 atoms): 900 to 3,019 s each on 32 vCPUs (AMD EPYC, Intel Xeon).", "single points in VASP, in rev-vdW-DF2, with spin, 3 runs (90 to 156 atoms): 868 to 1,122 s each on 32 vCPUs (Intel Xeon).", "single points in VASP, in rev-vdW-DF2, optB88-vdW, BEEF-vdW, 2 runs (48 atoms): 1,268 to 2,372 s each on 16 vCPUs (AMD EPYC, Intel Xeon).", "search over packings with the learned potential PET-MAD-S and D3, 10 runs (61 to 90 atoms): 212 to 786 s each on 16 vCPUs (AMD EPYC, Intel Xeon)."]}